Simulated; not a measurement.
{"material": "C2/c CaAl₄O₇(110) on C2/m Y₂Si₂O₇(110)", "family": "junctions of semiconductors and insulators", "design": {"substrate": "Y2Si2O7", "film": "CaAl4O7", "fit": 1}, "method": "One abrupt interface between two stoichiometric slabs in vacuum, at 0 K, with the film strained to the substrate. Indices are on the axes of each space group's standard setting. Each crystal was relaxed beforehand in r²SCAN+rVV10 in VASP. The learned potential PET-MAD ranked its faces and endings, and with D3 chose the arrangement, and but for magnetic metals and some other magnets set the film's thinning and inner displacements and each slab's far face, which DFT holds as they are. r²SCAN+rVV10 in our DFT code (PAW, 480 eV, dipole correction) relaxed up to 6 Å on each side of the interface, and the same atoms of each slab alone, for up to three pairs of endings. The values are those of the pair with the highest work of separation less the cost of its two cuts, which is the potential's less what the bare slabs gain in DFT. Band edges are those of the unstrained bulk crystals in HSE06, plus any spin–orbit shift from r²SCAN in VASP, lined up by the atoms' potentials in each slab's middle, and followed to the interface along any field there.", "check_against_measurements": {"summary": "The valence offsets were compared with published measurements on 103 pairs, whatever face was measured, and the conduction offsets on 40, many of them derived from measured gaps. They were 0.91 and 0.93 eV off (root mean square). Half of the valence offsets were within 0.38 eV, but 19 missed by over 1 eV, and the worst by 3.9 eV. Sorted afterwards, those with a face that is said to be made neutral by a partly filled plane, or with a warning of a field, did no better than predicting no change, and those with a gap of over 6 eV were about 1.2 eV off. The work and the dipole are unchecked. About a fifth of the library was added after this comparison: most of its magnets, ordered alloys and semimetals, every crystal of over 24 atoms, and those with Pr, Nd or a noble gas.", "properties": {"valence offset": {"bar": "missed, with a mean error in a change of 0.92 eV, against a bar of 0.35 and 1.76 for predicting no change", "least_change_taken_as_resolved": "0.95 eV"}, "conduction offset": {"bar": "missed, with a mean error in a change of 0.70 eV, against a bar of 0.35 and 1.42 for predicting no change", "least_change_taken_as_resolved": "0.95 eV"}}}, "warnings": ["Nothing tests how far the two crystals would react in time, or whether this interface could be grown. Other faces, endings or oxygen contents can give very different values."], "caution": "Some of these results are doubtful; see the notes after them.", "substrate": {"formula": "Y2Si2O7", "space_group": "C2/m", "lattice_lengths_A": [6.876, 8.965, 4.718], "face": "(110)", "cells_in_the_ending": 1, "outer_planes_before_relaxing": "O₂, Y at 0.4 Å, Si at 0.9 Å, O at 1.6 Å", "on_the_relaxed_bare_face": "each element's outermost atom lies at a depth of 0.0 Å for O, 0.6 Å for Y and 0.9 Å for Si", "hse06_gap_eV": 6.62, "r2scan_rvv10_gap_without_spin_orbit_coupling_eV": 5.37, "spin_orbit_coupling_included": true, "bare_ionisation_energy_eV": 7.84, "bare_electron_affinity_eV": 1.22}, "film": {"formula": "CaAl4O7", "space_group": "C2/c", "lattice_lengths_A": [12.825, 8.862, 5.441], "face": "(110)", "cells_in_the_ending": 1, "outer_planes_before_relaxing": "AlO, O₂ at 0.6 Å, Ca at 0.9 Å, AlO at 1.3 Å", "on_the_relaxed_bare_face": "each element's outermost atom lies at a depth of 0.0 Å for O, 0.5 Å for Al and 1.0 Å for Ca", "note": "The lattice lengths are the unstrained crystal's, and the bare levels the strained film's.", "hse06_gap_eV": 5.88, "r2scan_rvv10_gap_without_spin_orbit_coupling_eV": 4.73, "spin_orbit_coupling_included": false, "bare_ionisation_energy_eV": 6.98, "bare_electron_affinity_eV": 1.1}, "fit": "2 cells of CaAl₄O₇(110) on 3 of Y₂Si₂O₇(110), with [1-10] along [1-1-2], in 79.3 Å² and 276 atoms; the film is strained by +1.3% and −5.0% in the plane and +1.7% along its normal", "values": {"valence_offset_eV": 0.55, "conduction_offset_eV": -0.19, "work_of_separation_J_per_m2": 1.71, "shortest_distance_across_A": 1.77, "interface_dipole_eV": -0.32, "alignment": "straddling (type I), with the lower conduction edge in CaAl₄O₇ and the higher valence edge in CaAl₄O₇"}, "standard_errors": {}, "definitions": {"valence_offset_eV": "The film's valence edge less the substrate's.", "conduction_offset_eV": "The film's conduction edge less the substrate's.", "work_of_separation_J_per_m2": "The energy to part the interface into two relaxed slabs, with the film still strained.", "shortest_distance_across_A": "The shortest distance between an atom of the substrate and one of the film.", "interface_dipole_eV": "How far joining raises the film's levels against the substrate's, from where a common vacuum level puts them."}, "search": ["the learned potential PET-MAD, with D3's dispersion, relaxed 32 placings, and has a work of separation of 1.76 J/m² for this one", "Y₂Si₂O₇ ends, before relaxing and in one cell of its face, in O₂, Y at 0.4 Å, Si at 0.9 Å, O at 1.6 Å", "CaAl₄O₇ ends, before relaxing and in one cell of its face, in AlO, O₂ at 0.6 Å, Ca at 0.9 Å, AlO at 1.3 Å"], "other_endings": [], "bonding": "shortest distance across 1.77 Å (Al–O, the film's atom first); contacts within 1.17 times their covalent radii and 0.7 Å of both atoms' shortest: Al–O 2.5 per nm² at 1.77–1.79 Å, O–Y 5.0 per nm² at 2.29–2.35 Å, Ca–O 2.5 per nm² at 2.41–2.46 Å", "structure": {"cell_A": [[-5.417, 5.606, 0.0], [-8.736, -5.606, 0.0], [0.0, 0.0, 56.0]], "symbols": "O O Y Si O O O Si Y O O O O Y Si O O O Si Y O O O O Y Si O O O Si Y O O O O Y Si O O O Si Y O O O O Y Si O O O Si Y O O O O Y Si O O O Si Y O O O O Y Si O O O Si Y O O O O Y Si O O O Si Y O O O O Y Si O O O Si Y O O O O Y Si O O O Si Y O O O O Y Si O O O Si Y O O O O Y Si O O O Si Y O O O Al O O Ca Al O Al O O Al O O Al O O Al O Al Ca O O Al O O Al O O Ca Al O Al O O Al O O Al O O Al O Al Ca O O Al O O Al O O Ca Al O Al O O Al O O Al O O Al O Al Ca O O Al O O Al O O Ca Al O Al O O Al O O Al O O Al O Al Ca O O Al O O Al O O Ca Al O Al O O Al O O Al O O Al O Al Ca O O Al O O Al O O Ca Al O Al O O Al O O Al O O Al O Al Ca O O Al O", "substrate_atoms": 132, "positions_from_the_learned_potential_A": [[-6.6, 0.4, 6.88], [-9.83, 2.73, 6.61], [-2.88, -1.48, 7.23], [-5.94, 1.7, 7.56], [-7.07, 2.68, 8.29], [-4.98, 1.18, 8.82], [-3.58, -1.08, 9.23], [-9.17, 0.11, 9.94], [-7.54, 3.09, 10.43], [-0.98, -0.57, 10.73], [-8.26, 1.02, 10.94], [-6.1, 2.36, 12.08], [-3.27, -1.59, 12.11], [-6.82, 0.29, 12.51], [-5.17, 3.36, 12.98], [-6.1, 4.51, 13.69], [-9.17, 2.48, 14.16], [-7.54, 0.45, 14.62], [-8.46, 1.6, 15.33], [-6.82, 4.67, 15.8], [-4.94, 0.94, 16.2], [-7.54, 2.6, 16.23], [-5.4, 3.93, 17.46], [-2.57, -0.03, 17.49], [-6.12, 1.85, 17.89], [-3.77, -0.68, 18.36], [-9.41, 0.46, 19.07], [-3.06, -1.56, 19.54], [-6.84, 2.02, 20.0], [-7.76, 3.16, 20.71], [-5.42, 0.63, 21.19], [-8.96, 2.51, 21.58], [-6.84, 4.16, 21.61], [-3.95, -0.16, 22.62], [-6.59, 1.57, 22.97], [-5.35, 3.42, 23.19], [-7.8, 0.9, 23.86], [-8.73, 2.04, 24.62], [-2.63, -0.63, 24.63], [-5.74, 3.8, 25.31], [-1.53, -0.86, 25.84], [-9.43, 2.63, 26.81], [-7.51, 3.77, 27.07], [-5.45, 0.51, 27.03], [-1.88, 0.4, 6.88], [-5.11, 2.73, 6.61], [-12.32, -1.48, 7.23], [-9.95, -3.9, 7.56], [-11.09, -2.92, 8.29], [-9.0, -4.42, 8.82], [-13.01, -1.08, 9.23], [-4.45, 0.11, 9.94], [-11.56, -2.51, 10.43], [-10.41, -0.57, 10.73], [-3.54, 1.02, 10.94], [-10.11, -3.24, 12.08], [-3.97, 4.02, 12.11], [-2.1, 0.29, 12.51], [-9.19, -2.24, 12.98], [-10.11, -1.1, 13.69], [-4.46, 2.48, 14.16], [-2.82, 0.45, 14.62], [-3.74, 1.6, 15.33], [-10.83, -0.93, 15.8], [-8.96, -4.66, 16.2], [-2.82, 2.6, 16.23], [-9.41, -1.68, 17.46], [-12.01, -0.03, 17.49], [-10.13, -3.76, 17.89], [-13.21, -0.68, 18.36], [-4.7, 0.46, 19.07], [-12.49, -1.56, 19.54], [-2.12, 2.02, 20.0], [-11.78, -2.44, 20.71], [-0.7, 0.63, 21.19], [-4.24, 2.51, 21.58], [-10.85, -1.45, 21.61], [-13.43, -0.07, 22.72], [-1.78, 1.43, 23.01], [-9.35, -2.15, 23.24], [-3.05, 0.68, 23.66], [-3.93, 1.83, 24.39], [-12.01, -0.39, 24.76], [-9.55, -1.27, 25.24], [-10.94, -0.8, 25.91], [-4.44, 2.38, 26.41], [-11.24, -2.2, 26.68], [-1.19, 0.57, 26.39], [-11.32, 0.4, 6.88], [-9.13, -2.88, 6.61], [-7.6, -1.48, 7.23], [-10.65, 1.7, 7.56], [-6.37, -2.92, 8.29], [-9.7, 1.18, 8.82], [-8.29, -1.08, 9.23], [-13.89, 0.11, 9.94], [-6.84, -2.51, 10.43], [-5.69, -0.57, 10.73], [-7.56, -4.59, 10.94], [-5.4, -3.24, 12.08], [-7.99, -1.59, 12.11], [-11.53, 0.29, 12.51], [-4.47, -2.24, 12.98], [-5.4, -1.1, 13.69], [-8.48, -3.13, 14.16], [-12.25, 0.45, 14.62], [-7.76, -4.01, 15.33], [-6.12, -0.93, 15.8], [-9.66, 0.94, 16.2], [-6.84, -3.01, 16.23], [-4.7, -1.68, 17.46], [-7.29, -0.03, 17.49], [-10.83, 1.85, 17.89], [-8.49, -0.68, 18.36], [-8.72, -5.14, 19.07], [-7.78, -1.56, 19.54], [-6.14, -3.59, 20.0], [-7.06, -2.44, 20.71], [-10.13, 0.63, 21.19], [-8.26, -3.1, 21.58], [-6.14, -1.45, 21.61], [-8.66, -0.05, 22.83], [-11.27, 1.51, 23.0], [-4.67, -2.19, 23.36], [-12.54, 0.83, 23.76], [-7.99, -3.63, 24.53], [-7.09, 0.02, 25.02], [-5.32, -1.77, 25.57], [-6.35, -0.69, 26.3], [-8.98, -3.15, 26.55], [-7.4, -1.54, 27.23], [-10.91, 0.55, 26.87], [-5.96, -0.95, 49.39], [-8.77, -3.49, 48.84], [-9.62, 1.02, 48.67], [-8.46, -1.88, 48.5], [-10.57, -0.88, 48.41], [-6.92, -1.3, 47.97], [-3.58, -1.89, 47.93], [-9.87, 2.17, 47.48], [-6.11, -2.75, 47.21], [-6.88, 0.17, 47.04], [-6.98, -4.14, 46.51], [-11.31, 0.11, 46.29], [-9.3, 1.8, 45.84], [-7.81, 0.82, 45.72], [-7.9, -3.56, 45.19], [-8.71, -0.68, 45.18], [-10.32, -0.04, 44.82], [-6.87, 1.27, 44.27], [-8.01, -2.06, 44.31], [-4.42, -2.44, 43.87], [-6.49, -1.49, 43.7], [-10.42, 0.98, 43.44], [-6.31, 0.11, 43.02], [-8.98, -2.38, 42.89], [-8.53, 3.49, 42.02], [-11.2, 0.99, 41.89], [-7.08, 0.12, 41.48], [-5.61, -3.01, 41.21], [-7.68, -2.06, 41.04], [-4.1, -2.42, 40.61], [-10.62, -0.15, 40.64], [-7.15, 1.18, 40.13], [-8.78, 1.78, 39.77], [-4.21, -0.93, 39.74], [-9.68, 0.34, 39.22], [-8.39, -0.83, 39.02], [-6.38, 0.84, 38.59], [-5.11, -0.36, 38.39], [-10.58, 0.91, 37.87], [-6.02, -1.8, 37.84], [-7.64, -1.2, 37.48], [-8.54, -2.67, 36.97], [-5.28, -3.2, 37.0], [-7.11, 2.04, 36.57], [-9.18, 3.0, 36.4], [-7.7, -0.14, 36.13], [-7.95, -3.81, 35.72], [-6.26, -3.5, 35.58], [-10.18, -0.44, 34.72], [-8.48, -0.13, 34.58], [-4.36, -1.0, 34.17], [-8.3, 1.47, 33.91], [-10.37, 2.42, 33.73], [-11.16, -0.77, 33.3], [-7.95, -1.3, 33.32], [-8.89, -2.81, 32.76], [-6.07, 0.64, 32.49], [-11.3, 0.74, 32.45], [-6.92, -0.9, 31.94], [-5.46, -1.83, 31.66], [-7.81, -2.93, 31.34], [-12.24, 1.22, 31.1], [-7.56, -0.19, 30.5], [-8.66, 2.63, 30.75], [-4.84, -2.51, 30.15], [-11.25, 1.69, 29.72], [-7.9, 1.35, 29.81], [-8.52, -1.79, 29.35], [-10.75, -1.08, 29.29], [-4.59, -1.68, 28.67], [-10.59, 0.48, 28.61], [-8.96, 1.08, 28.46], [-10.33, -3.75, 49.39], [-4.4, -0.69, 48.84], [-5.25, 3.82, 48.67], [-4.09, 0.92, 48.5], [-6.2, 1.92, 48.41], [-2.56, 1.5, 47.97], [-7.95, -4.69, 47.93], [-5.5, 4.98, 47.48], [-1.74, 0.05, 47.21], [-11.25, -2.64, 47.04], [-2.62, -1.34, 46.51], [-6.95, 2.91, 46.29], [-4.93, 4.6, 45.84], [-12.18, -1.99, 45.72], [-3.53, -0.76, 45.19], [-4.34, 2.13, 45.18], [-5.96, 2.76, 44.82], [-11.24, -1.53, 44.27], [-3.64, 0.74, 44.31], [-8.78, -5.24, 43.87], [-2.12, 1.32, 43.7], [-6.06, 3.79, 43.44], [-10.67, -2.69, 43.02], [-4.61, 0.42, 42.89], [-12.9, 0.68, 42.02], [-6.83, 3.79, 41.89], [-11.45, -2.68, 41.48], [-1.24, -0.21, 41.21], [-3.31, 0.74, 41.04], [-8.46, -5.23, 40.61], [-6.25, 2.65, 40.64], [-11.52, -1.62, 40.13], [-13.15, -1.02, 39.77], [-8.58, -3.73, 39.74], [-5.31, 3.14, 39.22], [-4.02, 1.97, 39.02], [-10.75, -1.96, 38.59], [-9.48, -3.16, 38.39], [-6.21, 3.71, 37.87], [-1.65, 1.0, 37.84], [-3.27, 1.6, 37.48], [-4.17, 0.13, 36.97], [-0.91, -0.4, 37.0], [-11.48, -0.76, 36.57], [-13.55, 0.2, 36.4], [-3.34, 2.67, 36.13], [-3.59, -1.01, 35.72], [-1.89, -0.7, 35.58], [-5.81, 2.36, 34.72], [-4.11, 2.67, 34.58], [-8.73, -3.81, 34.17], [-12.67, -1.33, 33.91], [-6.0, 5.23, 33.73], [-6.79, 2.06, 33.31], [-3.52, 1.56, 33.32], [-4.43, 0.08, 32.86], [-10.5, -2.14, 32.37], [-6.83, 3.58, 32.44], [-2.66, 1.95, 31.79], [-1.11, 1.09, 31.64], [-3.49, -0.11, 31.39], [-2.37, -1.45, 31.14], [-3.58, 2.42, 30.38], [-13.12, -0.17, 30.42], [-9.27, -4.96, 30.0], [-1.56, -0.79, 29.69], [-12.39, -1.63, 29.59], [-4.8, 0.52, 29.41], [-6.46, 2.07, 29.25], [-9.03, -3.82, 28.73], [-6.46, 3.63, 28.52], [-4.75, 3.79, 28.19]], "relaxed_positions_A": [[-6.6, 0.4, 6.88], [-9.83, 2.73, 6.61], [-2.88, -1.48, 7.23], [-5.94, 1.7, 7.56], [-7.07, 2.68, 8.29], [-4.98, 1.18, 8.82], [-3.58, -1.08, 9.23], [-9.17, 0.11, 9.94], [-7.54, 3.09, 10.43], [-0.98, -0.57, 10.73], [-8.26, 1.02, 10.94], [-6.1, 2.36, 12.08], [-3.27, -1.59, 12.11], [-6.82, 0.29, 12.51], [-5.17, 3.36, 12.98], [-6.1, 4.51, 13.69], [-9.17, 2.48, 14.16], [-7.54, 0.45, 14.62], [-8.46, 1.6, 15.33], [-6.82, 4.67, 15.8], [-4.94, 0.94, 16.2], [-7.54, 2.6, 16.23], [-5.4, 3.93, 17.46], [-2.57, -0.03, 17.49], [-6.12, 1.85, 17.89], [-3.77, -0.68, 18.36], [-9.41, 0.46, 19.07], [-3.06, -1.56, 19.54], [-6.84, 2.02, 20.0], [-7.76, 3.16, 20.71], [-5.42, 0.63, 21.19], [-8.96, 2.51, 21.58], [-6.84, 4.16, 21.61], [-3.96, -0.16, 22.62], [-6.59, 1.57, 22.98], [-5.36, 3.42, 23.19], [-7.8, 0.9, 23.86], [-8.73, 2.03, 24.62], [-2.63, -0.64, 24.64], [-5.73, 3.82, 25.31], [-1.53, -0.85, 25.84], [-9.42, 2.63, 26.8], [-7.5, 3.76, 27.07], [-5.45, 0.51, 27.02], [-1.88, 0.4, 6.88], [-5.11, 2.73, 6.61], [-12.32, -1.48, 7.23], [-9.95, -3.9, 7.56], [-11.09, -2.92, 8.29], [-9.0, -4.42, 8.82], [-13.01, -1.08, 9.23], [-4.45, 0.11, 9.94], [-11.56, -2.51, 10.43], [-10.41, -0.57, 10.73], [-3.54, 1.02, 10.94], [-10.11, -3.24, 12.08], [-3.97, 4.02, 12.11], [-2.1, 0.29, 12.51], [-9.19, -2.24, 12.98], [-10.11, -1.1, 13.69], [-4.46, 2.48, 14.16], [-2.82, 0.45, 14.62], [-3.74, 1.6, 15.33], [-10.83, -0.93, 15.8], [-8.96, -4.66, 16.2], [-2.82, 2.6, 16.23], [-9.41, -1.68, 17.46], [-12.01, -0.03, 17.49], [-10.13, -3.76, 17.89], [-13.21, -0.68, 18.36], [-4.7, 0.46, 19.07], [-12.49, -1.56, 19.54], [-2.12, 2.02, 20.0], [-11.78, -2.44, 20.71], [-0.7, 0.63, 21.19], [-4.24, 2.51, 21.58], [-10.85, -1.45, 21.61], [-13.43, -0.07, 22.72], [-1.78, 1.43, 23.01], [-9.35, -2.15, 23.23], [-3.05, 0.68, 23.66], [-3.93, 1.83, 24.4], [-12.0, -0.4, 24.74], [-9.54, -1.28, 25.24], [-10.93, -0.8, 25.9], [-4.44, 2.39, 26.4], [-11.25, -2.2, 26.69], [-1.21, 0.58, 26.4], [-11.32, 0.4, 6.88], [-9.13, -2.88, 6.61], [-7.6, -1.48, 7.23], [-10.65, 1.7, 7.56], [-6.37, -2.92, 8.29], [-9.7, 1.18, 8.82], [-8.29, -1.08, 9.23], [-13.89, 0.11, 9.94], [-6.84, -2.51, 10.43], [-5.69, -0.57, 10.73], [-7.56, -4.59, 10.94], [-5.4, -3.24, 12.08], [-7.99, -1.59, 12.11], [-11.53, 0.29, 12.51], [-4.47, -2.24, 12.98], [-5.4, -1.1, 13.69], [-8.48, -3.13, 14.16], [-12.25, 0.45, 14.62], [-7.76, -4.01, 15.33], [-6.12, -0.93, 15.8], [-9.66, 0.94, 16.2], [-6.84, -3.01, 16.23], [-4.7, -1.68, 17.46], [-7.29, -0.03, 17.49], [-10.83, 1.85, 17.89], [-8.49, -0.68, 18.36], [-8.72, -5.14, 19.07], [-7.78, -1.56, 19.54], [-6.14, -3.59, 20.0], [-7.06, -2.44, 20.71], [-10.13, 0.63, 21.19], [-8.26, -3.1, 21.58], [-6.14, -1.45, 21.61], [-8.67, -0.05, 22.83], [-11.27, 1.51, 23.0], [-4.67, -2.19, 23.36], [-12.54, 0.82, 23.75], [-7.98, -3.64, 24.54], [-7.09, 0.01, 25.02], [-5.32, -1.77, 25.57], [-6.34, -0.69, 26.3], [-8.97, -3.16, 26.55], [-7.4, -1.53, 27.23], [-10.91, 0.55, 26.87], [-5.96, -0.95, 49.39], [-8.77, -3.49, 48.84], [-9.62, 1.01, 48.67], [-8.46, -1.88, 48.5], [-10.57, -0.88, 48.41], [-6.93, -1.3, 47.97], [-3.58, -1.89, 47.93], [-9.87, 2.17, 47.48], [-6.11, -2.75, 47.21], [-6.88, 0.16, 47.04], [-6.99, -4.14, 46.51], [-11.32, 0.1, 46.29], [-9.3, 1.8, 45.84], [-7.81, 0.82, 45.72], [-7.9, -3.56, 45.19], [-8.71, -0.68, 45.18], [-10.33, -0.04, 44.82], [-6.87, 1.27, 44.27], [-8.01, -2.06, 44.31], [-4.42, -2.44, 43.87], [-6.49, -1.49, 43.71], [-10.43, 0.98, 43.44], [-6.31, 0.11, 43.03], [-8.98, -2.38, 42.89], [-8.53, 3.48, 42.02], [-11.2, 0.99, 41.89], [-7.09, 0.12, 41.48], [-5.61, -3.02, 41.22], [-7.68, -2.06, 41.04], [-4.1, -2.43, 40.61], [-10.62, -0.16, 40.64], [-7.15, 1.18, 40.13], [-8.78, 1.78, 39.77], [-4.21, -0.93, 39.74], [-9.68, 0.34, 39.22], [-8.39, -0.84, 39.02], [-6.38, 0.84, 38.59], [-5.11, -0.36, 38.39], [-10.58, 0.91, 37.87], [-6.02, -1.81, 37.84], [-7.64, -1.21, 37.48], [-8.54, -2.67, 36.97], [-5.28, -3.2, 37.0], [-7.12, 2.04, 36.57], [-9.18, 3.0, 36.4], [-7.71, -0.14, 36.13], [-7.96, -3.81, 35.72], [-6.26, -3.5, 35.59], [-10.18, -0.44, 34.72], [-8.48, -0.13, 34.58], [-4.37, -1.0, 34.17], [-8.31, 1.47, 33.91], [-10.37, 2.42, 33.73], [-11.16, -0.77, 33.3], [-7.96, -1.3, 33.32], [-8.89, -2.82, 32.75], [-6.07, 0.63, 32.49], [-11.29, 0.74, 32.45], [-6.93, -0.91, 31.95], [-5.46, -1.82, 31.66], [-7.8, -2.92, 31.34], [-12.23, 1.23, 31.1], [-7.58, -0.19, 30.5], [-8.67, 2.63, 30.75], [-4.85, -2.5, 30.14], [-11.25, 1.7, 29.71], [-7.9, 1.35, 29.81], [-8.52, -1.8, 29.35], [-10.75, -1.07, 29.29], [-4.57, -1.67, 28.67], [-10.59, 0.49, 28.6], [-8.96, 1.09, 28.45], [-10.33, -3.76, 49.39], [-4.41, -0.69, 48.84], [-5.25, 3.82, 48.67], [-4.09, 0.92, 48.5], [-6.2, 1.92, 48.41], [-2.56, 1.5, 47.97], [-7.95, -4.69, 47.93], [-5.51, 4.97, 47.48], [-1.75, 0.05, 47.21], [-11.25, -2.64, 47.04], [-2.62, -1.34, 46.51], [-6.95, 2.91, 46.29], [-4.93, 4.6, 45.84], [-12.18, -1.99, 45.72], [-3.53, -0.76, 45.19], [-4.34, 2.13, 45.18], [-5.96, 2.76, 44.82], [-11.24, -1.53, 44.27], [-3.64, 0.74, 44.31], [-8.79, -5.25, 43.87], [-2.12, 1.31, 43.71], [-6.06, 3.79, 43.44], [-10.68, -2.69, 43.03], [-4.61, 0.42, 42.89], [-12.9, 0.68, 42.02], [-6.84, 3.79, 41.89], [-11.45, -2.69, 41.48], [-1.24, -0.21, 41.22], [-3.31, 0.74, 41.04], [-8.46, -5.23, 40.61], [-6.25, 2.65, 40.64], [-11.52, -1.62, 40.13], [-13.15, -1.02, 39.77], [-8.58, -3.73, 39.74], [-5.32, 3.14, 39.22], [-4.02, 1.97, 39.02], [-10.75, -1.97, 38.59], [-9.48, -3.17, 38.39], [-6.22, 3.71, 37.87], [-1.65, 1.0, 37.84], [-3.27, 1.6, 37.48], [-4.17, 0.13, 36.97], [-0.91, -0.4, 37.0], [-11.48, -0.76, 36.57], [-13.55, 0.19, 36.4], [-3.34, 2.66, 36.13], [-3.59, -1.01, 35.72], [-1.89, -0.7, 35.59], [-5.81, 2.36, 34.72], [-4.12, 2.67, 34.58], [-8.73, -3.81, 34.17], [-12.67, -1.33, 33.91], [-6.01, 5.22, 33.73], [-6.79, 2.06, 33.31], [-3.53, 1.55, 33.32], [-4.44, 0.08, 32.85], [-10.5, -2.15, 32.38], [-6.83, 3.58, 32.44], [-2.66, 1.93, 31.79], [-1.1, 1.1, 31.65], [-3.47, -0.1, 31.39], [-2.38, -1.45, 31.14], [-3.58, 2.42, 30.37], [-13.12, -0.16, 30.43], [-9.27, -4.97, 30.01], [-1.56, -0.79, 29.7], [-12.38, -1.63, 29.59], [-4.78, 0.52, 29.39], [-6.46, 2.08, 29.26], [-9.03, -3.83, 28.73], [-6.45, 3.63, 28.53], [-4.75, 3.8, 28.2]], "largest_force_eV_per_A": 0.049}, "notes_on_the_results": {"warnings": ["The joined cell has rearranged, moving an atom of O in Y₂Si₂O₇ by 1.3 Å, and another search could end elsewhere."]}, "run_times": ["structure search with the learned potential PET-MAD and D3 (276 atoms): 807 s on 16 vCPUs (AMD EPYC).", "r²SCAN+rVV10 potentials and edges of a bulk crystal in our DFT code, 2 runs (11 to 24 atoms): 5 to 6 s each on 16 vCPUs (AMD EPYC).", "HSE06 band edges of a bulk crystal in our DFT code, 2 runs (11 to 24 atoms): 8 to 12 s each on 16 vCPUs (AMD EPYC).", "r²SCAN+rVV10 relaxation of a slab in our DFT code, 3 runs (132 to 276 atoms): 78 to 345 s each on 16 vCPUs (AMD EPYC).", "r²SCAN+rVV10 single point of a slab in our DFT code, 3 runs (132 to 276 atoms): 52 to 254 s each on 16 vCPUs (AMD EPYC)."]}